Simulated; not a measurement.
{"formula": "AlCmO3", "space_group": "R-3c", "property": "magnetic ground state among collinear orders", "method": {"name": "r²SCAN", "program": "dft", "known_error": "On compounds of Ce, Yb and the actinides in our tests, it told rightly whether a magnet has a net moment or is an antiferromagnet in 29 of 41, and gave moments to 30 of 43 that have no magnetic order."}, "notes": ["The moments are spins alone, and a site's is that within a sphere whose radius is about 0.4 of its atom's shortest bond.", "The values with spin–orbit coupling rest on a further run, with no atom moved and the spins started along c. All the others leave it out.", "Nearly all the compounds of Cm from which the hull is built are copies of like elements' compounds, so a missing competing phase is likelier than usual.", "The gap in r²SCAN is typically 20 to 30% too narrow, by our tests.", "With spin–orbit coupling a gap in r²SCAN is usually too narrow, so it needn't be nearer the real one than the gap without."], "caution": "Some of these results are doubtful; see the notes after them.", "structure": {"cell": {"a": 5.333, "c": 12.881}, "sites": [["Al", "6b", 0, 0, 0], ["Cm", "6a", 0, 0, 0.25], ["O", "18e", 0.4444, 0, 0.25]], "relaxed_in": "r²SCAN", "starting_structure": "a guess, made by putting other elements into another crystal's structure, with its cell estimated from like compounds, by learned potentials and a fit to DFT's volumes"}, "values": {"magnetic_order": "antiferromagnetic", "kind_of_order_is_decided_in_this_method": true, "net_moment_μB_per_formula_unit": 0.0, "site_moments_μB": {"Cm": [6.44, -6.44]}, "with_spin_orbit": {"sizes_of_spin_moments_μB": {"Cm": 6.26}}, "without_it_on_the_same_k_points": {"sizes_of_spin_moments_μB": {"Cm": 6.44}}, "list_of_orders": [{"order": "the ground state's order (spins opposed in all of the Cm–Cm pairs at 3.75 Å, none at 5.28 Å and none at 5.33 Å)", "energy_meV_per_magnetic_atom": -13.9}, {"order": "spins opposed in 2/3 of the Cm–Cm pairs at 3.75 Å, 2/3 at 5.28 Å and 2/3 at 5.33 Å", "energy_meV_per_magnetic_atom": -8.6}, {"order": "spins opposed in half of the Cm–Cm pairs at 3.75 Å, all at 5.28 Å and none at 5.33 Å", "energy_meV_per_magnetic_atom": -6.8}, {"order": "spins opposed in half of the Cm–Cm pairs at 3.75 Å, 1/3 at 5.28 Å and 2/3 at 5.33 Å", "energy_meV_per_magnetic_atom": -6.6}, {"order": "parallel spins", "energy_meV_per_magnetic_atom": 0}]}, "ground_state": {"method": "r²SCAN", "program": "dft", "energy_above_hull_meV_per_atom": 0}, "notes_on_the_results": {"notes": ["By their coarse meshes of k-points, the list's energies can be several meV off.", "Spins are opposed in all of the Cm–Cm pairs at 3.75 Å and in none at 5.28 Å. The spins form alternating (101) layers, 2.2 Å apart. The pairs that O bridges at over 140° are Cm–O–Cm at 5.28 Å (167°) and 5.33 Å (180°), all parallel.", "This is the lowest state found from six collinear starts. The list's distances and energies, per Cm, are from rougher runs with fewer k-points, on the structure relaxed from parallel spins. With the full k-points, and relaxed only where that promised a gain, this state lies 13.8 meV per Cm below parallel spins. Relaxing this order promised next to no gain, so its structure is the one to which the parallel start relaxed. The list leaves out further states, from −4.4 up."]}}